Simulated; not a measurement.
{"reaction": "Ti(CH3)Cl3 + N2H4 → Ti(NH2NH)(CH3)Cl2 + HCl", "what": "Protolysis in the gas: the NH2NH of N2H4 takes the place of Cl on Ti, and that leaves with its H.", "about": "One reaction of two uncharged molecules in the gas. The first is a precursor for atomic layer or chemical vapour deposition, a fragment of one or the product of its earlier exchanges, and the other a co-reactant, etchant, by-product or radical that it may meet. Such reactions run where doses overlap, and are only analogues of those on a surface. The reaction was listed by rule, so the same pair may react faster in another way, and its molecules may never have been made. Each is taken as a monomer, though some, such as BH3 and many of Al's, dimerise. Formulas show which atoms are joined, and no multiple bonds.", "method": {"program": "PySCF 2.15.1, in Gaussian basis sets with density fitting. Elements beyond Kr have scalar-relativistic core potentials, and lighter ones no relativity.", "search": "The learned potential OrbMol-v2 searched each molecule's shapes, conformers and spins. It sought the path from random guesses with the bonds half made, and by drawing the free molecules together, and followed each saddle down on both sides. Isomers of one complex are taken to interconvert freely.", "structures": "The lowest few forms of each molecule and the lowest path's saddles were relaxed in ωB97X-D3(BJ), in def2-TZVP with def2-SVP on C and H. So were that path's intermediates, and the reactants' complex and the deepest one where the potential binds them by over 34 kJ/mol, in one whole spin. That functional also gave the harmonic vibrations (by finite differences), the dipoles, the Mayer bond orders and the Hirshfeld charges, whose free atoms are spherical, spin-restricted Hartree–Fock ones.", "energies": "Single points on those structures in def2-TZVPD, with no counterpoise correction. ωB97M-V is the main method, and each molecule has the spin that is lowest in it. Open shells are unrestricted, and so is a singlet saddle, pair's complex or molecule with a partly filled d shell, where ωB97X-D3(BJ) finds that lower. Those states were tested for stability only in that functional, from which the others start. The d⁰ molecules of Cr, Ru and Os were tested too, unless a doubt says otherwise, but are taken as open shells only where all four functionals prefer that by 8 kJ/mol or more, since exact exchange favours it. Other singlet molecules are restricted and untested. r²SCAN has no exact exchange, and usually puts barriers too low. Spin–orbit coupling is left out, but for the levels of free O, OH and halogen atoms, which are from separate first-order PBE0 runs in our DFT code.", "CCSD(T)": "On restricted Hartree–Fock orbitals with a frozen core, in def2-TZVPP, plus MP2's change on going to def2-QZVPP. It isn't extrapolated to a complete basis. Transition metals' outer s and p shells, and the d shells of Ga to Br and In to I, are correlated in these valence bases with no counterpoise correction, which overbinds their saddles and complexes (by up to 26 kJ/mol, or 39%, in a few tests in MP2).", "thermal_terms": "Ideal gases at 1 bar, of rigid rotors with unscaled harmonic vibrations, each in one conformer. The entropy of modes under about 100 cm⁻¹ is damped by Grimme's formula. All the methods share these terms.", "rates": "Transition-state theory from the free reactants over each saddle, with Eckart's tunnelling. That is in series with their meeting, as hard spheres 5 Å across, and with the products' parting, by detailed balance with such a meeting (or for a single product, with its falling apart at kT/h). They're forward rates, in the limit of high pressure, with any complex in a steady state. An error of 10 kJ/mol changes one eightfold at 300 °C. The shared entropies' error can be tenfold too, and isn't in the spread."}, "known_errors": ["Against measurements on small molecules, ωB97M-V missed three of our five marks. Its reaction enthalpies are off by 7 kJ/mol on average (8%) in 27 cases with no transition metal, which passed, and by 20 (24%) in 14 with one, which missed. Its 16 rates of abstraction are off threefold on average, which passed. Its 12 other rates are off twentyfold, and their changes between like cases by 106%, which missed. The worst are its only two of transition metals: Ti(NMe2)4 with NH3 is ten million times too slow, for no known reason, and Fe(CO)4 with H2, which changes spin, 20,000 times too fast. Its 20 activation energies are off by 7 kJ/mol (42%), which missed. In that order CCSD(T), which lacks that Ti case, is off by 6%, 16%, elevenfold, eightfold and 21%. Four more cases have no calculated rate. Nearly all the rates are of silanes and germanes, and none is of Mo, W, Ru, Rh or Ir, nor of an exchange between centres, a silylation, an addition to an oxo or a transfer of O.", "In 47 random cases with a rate, most of them small, a separate search from other random starts gave one over ten times higher in 1 (2%), by 300,000 times, and over ten times lower in 2.", "DFT refines only the potential's lowest saddle for a stage, unless that fails. "], "molecules": {"Ti(CH3)Cl3": {"spin": "singlet", "reacting_bonds": ["Ti–Cl 2.17 Å, order 1.15"], "dipole_D": 1.74, "symmetry_number": 3}, "N2H4": {"spin": "singlet", "reacting_bonds": ["H–N 1.02 Å, order 0.99"], "dipole_D": 2.04, "symmetry_number": 2}, "Ti(NH2NH)(CH3)Cl2": {"spin": "singlet", "reacting_bonds": ["Ti–N 1.85 Å, order 0.98; summed over that group's 2 donor atoms, 1.39"], "dipole_D": 5.66, "symmetry_number": 1}, "HCl": {"spin": "singlet", "reacting_bonds": ["H–Cl 1.28 Å, order 0.99"], "dipole_D": 1.26, "symmetry_number": 1}}, "reaction_enthalpy_at_298_K_kJ_mol": {"ωB97M-V": 20.4, "PW6B95-D3(BJ)": 23.9, "PBE0-D3(BJ)": 23.6, "r²SCAN-D4": 24.3, "CCSD(T)": 18.9, "range": "5.4 kJ/mol, 24% of their mean size", "signs": "agree"}, "of_which_zero_point_kJ_mol": -12.2, "reaction_entropy_at_298_K_J_mol_K": -9.3, "ωB97M-V_reaction_free_energy_at_1_bar_kJ_mol": {"100 °C": 24.0, "200 °C": 24.9, "300 °C": 25.6, "400 °C": 26.2}, "paths": [{"whole_spin": "singlet", "tries": 256, "path": "The lowest found. A lower one may exist.", "stages": [{"saddle_between": "the reactants' complex and the products' complex, by descents in DFT", "imaginary_mode_cm-1": "474i", "enthalpy_over_the_free_reactants_at_298_K_kJ_mol": {"ωB97M-V": 4.7, "PW6B95-D3(BJ)": 6.7, "PBE0-D3(BJ)": -8.2, "r²SCAN-D4": -11.2, "CCSD(T)": 5.7, "range": "17.9 kJ/mol, of values near zero", "signs": "differ"}, "of_which_zero_point_kJ_mol": -7.6, "entropy_at_298_K_J_mol_K": -166.1, "parting": ["Ti–Cl 3.98 Å, order 0.03", "H–N 1.24 Å, order 0.47"], "forming": ["Ti–N 1.99 Å, order 0.72; summed over that group's 2 donor atoms, 1.21", "H–Cl 1.59 Å, order 0.54"], "charge_on_the_first_reactants_atoms_e": -0.33, "structure_Å": "Ti 0.00 0.00 0.00; C -0.04 -1.96 -0.47; H -0.81 -2.05 -1.26; H -0.33 -2.55 0.41; H 0.94 -2.27 -0.85; Cl 0.88 0.37 1.98; Cl 1.23 0.89 -1.59; Cl -3.39 -0.66 -1.99; N -1.73 0.90 -0.40; H -2.40 0.40 -1.31; H -2.00 1.86 -0.19; N -2.02 -0.03 0.64; H -2.73 -0.68 0.28; H -2.27 0.39 1.53"}], "lowest_complexes_found": [{"what": "the reactants' complex", "enthalpy_over_the_free_reactants_at_298_K_kJ_mol": {"ωB97M-V": -72.7, "PW6B95-D3(BJ)": -70.4, "PBE0-D3(BJ)": -72.7, "r²SCAN-D4": -72.0, "range": "2.3 kJ/mol, 3% of their mean size", "signs": "agree"}, "entropy_at_298_K_J_mol_K": -159.5, "parting": ["Ti–Cl 2.23 Å, order 1.01", "H–N 1.02 Å, order 0.98"], "forming": ["Ti–N 2.28 Å, order 0.41", "H–Cl 2.54 Å, order 0.05"], "charge_on_the_first_reactants_atoms_e": -0.23}]}], "rates": {"°C": [100, 200, 300, 400], "log10_rate_constant_cm3_per_molecule_and_s": {"ωB97M-V": [-15.8, -15.5, -15.3, -15.2], "PW6B95-D3(BJ)": [-16.1, -15.8, -15.5, -15.3], "PBE0-D3(BJ)": [-14.1, -14.1, -14.2, -14.2], "r²SCAN-D4": [-13.8, -13.8, -13.9, -13.9], "CCSD(T)": [-16.0, -15.7, -15.4, -15.2], "range": [2.3, 2.0, 1.6, 1.4]}, "ωB97M-V_log10_chance_per_collision": [-6.4, -6.2, -6.1, -5.9], "ωB97M-V_limited_at_300_°C_by": "a saddle", "ωB97M-V_tunnelling_factor_at_the_highest_saddle": [1.0, 1.0, 1.0, 1.0]}, "run_times": ["search over shapes, conformers and spins, with the learned potential OrbMol-v2, 4 runs (2 to 12 atoms): 10 to 31 s each on 4 vCPUs (AMD EPYC, Intel Xeon).", "ωB97X-D3(BJ) relaxations and vibrations, and single points in four functionals, in PySCF, 2 runs (8 to 12 atoms): 237 to 787 s each on 8 vCPUs (AMD EPYC).", "ωB97X-D3(BJ) relaxations and vibrations, and single points in four functionals, in PySCF, 2 runs (2 to 6 atoms): 8 to 35 s each on 4 vCPUs (AMD EPYC).", "search for a reaction's path, with the learned potential OrbMol-v2, 2 runs (14 atoms): 411 to 1,588 s each on 16 vCPUs (AMD EPYC).", "ωB97X-D3(BJ) saddle search and vibrations, and single points in four functionals, in PySCF, 2 runs (14 atoms): 1,948 to 3,095 s each on 8 vCPUs (AMD EPYC).", "ωB97X-D3(BJ) relaxation of a complex, its vibrations, and single points in four functionals, in PySCF, 2 runs (14 atoms): 773 to 1,262 s each on 8 vCPUs (AMD EPYC).", "CCSD(T) in a triple-zeta basis, and MP2 in that and a quadruple-zeta one, in PySCF, 2 runs (12 to 14 atoms): 1,478 to 2,780 s each on 16 vCPUs (AMD EPYC, Intel Xeon).", "CCSD(T) in a triple-zeta basis, and MP2 in that and a quadruple-zeta one, in PySCF (8 atoms): 796 s on 8 vCPUs (AMD EPYC).", "CCSD(T) in a triple-zeta basis, and MP2 in that and a quadruple-zeta one, in PySCF, 2 runs (2 to 6 atoms): 4 to 22 s each on 4 vCPUs (AMD EPYC)."]}